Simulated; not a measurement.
{"series": "Thermal ALD from RuCl4 and Al(CH3)3 and then H2", "what_changes": "the film or its face", "about": "These values are gathered from the members' own records, and the series may have further members that aren't given here. A pair of members is compared in the methods that have both. The methods disagree on it if two put it in opposite orders, each by more than any stated margin, and it's otherwise too close to tell if one is within that margin. Signs are counted likewise. A percentage is null where the mean size is within the margin. Agreement between methods doesn't show that they're right.", "quantities": [{"quantity": "the lowest temperature at which the film grows, limited or not, in K", "methods_and_checks": ["Our own mean-field simulations of thermal ALD on one face of the film, every 25 °C from 50 to 650 °C, with rate constants from plane-wave DFT: rev-vdW-DF2's structures and vibrations, and each functional's single points. Doses are 10 Pa of the precursor for 2 s and 100 Pa of each co-reactant for 10 s. optB88-vdW is close kin to rev-vdW-DF2, and RPBE has no dispersion, which can give a molecule a false barrier to landing. The model has only the film's own surface and buries free carbon only where a quantity says so, so it can miss the decomposition that ends a real window. It assumes that by-products never return, so that an uphill cycle can run, that a dose of Si or B limits itself, and that just one layer of a compound film can react in a cycle, and mixes freely. It also assumes that H and a co-reactant's own species don't crowd the precursor's, though in DFT's layers they do. Many windows rest on that, so a note gives rev-vdW-DF2's value with shared crowding where it differs. Each cycle has its own list of steps, whose choice can change a carbon-bearing precursor's growth hundreds of times, and decide whether there is any. A full layer can jam, since a step's products need their whole size in it, which can give a false lack of growth. Growth can be very sensitive to those sizes: making one residue 7% smaller cut one cycle's a hundredfold, and giving fragments that differ only in H their own sizes, in place of one, moved some onsets by over 200 K, in several functionals alike. Growth counts as the film's where it's near its composition, the precursor doesn't go on depositing with its residues, and no one foreign solid stays favoured, with over one atom a nm² of its foreign elements on the face, through all the doses (in unlimited growth, the precursor's) of the last cycle, or of most of the last ones where they swing. One usually is after some dose, so a real film may be impure. Growth doesn't count as self-limited where a longer dose of the precursor, or of a co-reactant with Al or Zn, was found to raise the deposit steeply, to several layers. All four functionals put every checked deposition from a halide, a carbonyl or RuO4 too far uphill, by about half of its enthalpy's mean size, so a lack of growth, or etching, may be false even where they agree. This model missed our pass mark against published processes (70% of each outcome right, and temperatures within 50 K, better than guessing their median and 75% in order). So did an earlier version, whose cases guided its changes. It ran at its own doses, on flat faces, and is fitted to no case, but wasn't built blind to any. Growth counted, self-limited or not, at any temperature that the paper tried, unless one foreign solid stayed favoured. The figures are rev-vdW-DF2's. Its new cases are too few for a pass. Of 6 processes that grew the metal, it grew it in 3, but all of those are just old cases with one more dose. In 6 that grew an oxide or a nitride, it grew no metal, but nothing else either. For 7 precursors, its temperatures of decomposition were a mean 219 K from the published ones (42% of the absolute temperature; +162 K with its sign), or 120 K (23%; +40 K) if their carbon can become graphite, against 85 K for guessing their median. Many of the published ones are only upper bounds, and one is disputed. On the old cases, which are no test of the changes, it grew the metal in 19 of the 24 that did (RPBE in 4, and rev-vdW-DF2 in 2 if every adsorbate crowds every other), and wrongly in 3 of the 11 that didn't. It was off by 78 K (16%; +58 K) in 18 lowest reported temperatures of growth, against 47 K for guessing, and by 267 K (50%; +255 K) in 8 of decomposition, or 126 K (24%; +37 K) with graphite, against 86 K. Temperatures outside 50 to 650 °C count as those ends, and without graphite 9 of the 15 precursors didn't decompose below 650 °C. Most of the processes that grew the metal burn the ligands of Ru, Rh or Ir, and none confirms the model's growth from a chloride, or of a silicide or an aluminide. The model also missed our pass mark on published processes for Co, Cu, Ni, Pt, W and four nitrides, with no silicide or aluminide among them. They were listed beforehand, but the model was then changed after runs on closely related cycles, and a few weren't calculated. In rev-vdW-DF2 it grew the metal in 13 of 15 that did (7 if every adsorbate crowds every other, and 4 in RPBE), though two of those were only a Cu precursor's own decomposition. The count stayed at 13 until more of nitrogen's steps were added, which made it 14, but that came after these results had been seen, so the gain is no test. It grew the metal in just 2 of 12 more that had been set aside as poorer tests. It grew a conducting nitride in 2 of 10 that did, and only from 450 °C. Of 28 that gave an oxide, another nitride or nothing, it wrongly grew the conductor in 11 (4 with that crowding), and nothing in 14. With O₂ or O₃ as the only co-reactant, all 12 processes of Co, Cu, Ni and W really gave oxides, but it gave the metal in 7. It was off by a mean 122 K (23% of the absolute temperature; +89 K with its sign) in 11 lowest reported temperatures of growth, most of all on the nitrides, against 79 K for guessing their median. In 11 temperatures of decomposition, many only bounds and none on Cu or Ni, it was off by 264 K (51%; +264 K), or 135 K (26%; +84 K) with graphite, against 66 K. Those figures count as 650 °C the 2 that didn't grow below that, and the 7 that didn't decompose (1 with graphite)."], "members": [{"member": "RuAl(100)", "note": "None up to 923 K in r²SCAN+rVV10 and RPBE. With shared crowding, 798 K. At 300 °C rev-vdW-DF2 favours solid C after Al(CH3)3, by 1.00 eV an atom; and C after H2, by 0.83 eV an atom. The model keeps such atoms on top, for another dose to remove, so a real film may be less pure, or that solid. Any metal from the precursor by itself grows at this compound face's rates, though it would soon cover the face, so such growth may be false. RuCl3 (which is assumed to be as volatile as RuI3) leaves as fast as its vapour pressure in the model allows at 400 to 600 °C in rev-vdW-DF2; 350 to 600 °C in r²SCAN+rVV10; 425 to 650 °C in optB88-vdW. That rate is an upper bound, and the pressure can be several powers of ten off, so any etching, onset or end of growth there is unsure. Each functional takes free RuCl4 at its own lowest spin, with 0 unpaired electrons in rev-vdW-DF2, but 4 in r²SCAN+rVV10. On the face they all began from rev-vdW-DF2's spin, so one that favours another may bind it too weakly, by up to several tenths of an eV. In rev-vdW-DF2 at 325 to 400 °C a dose converts or removes nearly all of the main solid in the one layer within reach, so with a deeper reach it might go on.", "rev-vdW-DF2": 573.0, "optB88-vdW": 573.0}, {"member": "RuAl(110)", "note": "None up to 923 K in RPBE. With shared crowding, none. The cycles already deposit from 548 K in RPBE (solid C), and only the favouring of that solid keeps this from counting. How much of it would form wasn't calculated. At 200 °C rev-vdW-DF2 favours solid C after Al(CH3)3, by 1.46 eV an atom; and C after H2, by 0.05 eV an atom. The model keeps such atoms on top, for another dose to remove, so a real film may be less pure, or that solid. Any metal from the precursor by itself grows at this compound face's rates, though it would soon cover the face, so such growth may be false. No calculated solid limits how fast AlHCl2 can leave, so that volatility is assumed. RuCl3 (which is assumed to be as volatile as RuI3) leaves as fast as its vapour pressure in the model allows at 400 to 600 °C in rev-vdW-DF2; 350 to 600 °C in r²SCAN+rVV10; 425 to 650 °C in optB88-vdW. That rate is an upper bound, and the pressure can be several powers of ten off, so any etching, onset or end of growth there is unsure. Each functional takes free RuCl4 at its own lowest spin, with 0 unpaired electrons in rev-vdW-DF2, but 4 in r²SCAN+rVV10. On the face they all began from rev-vdW-DF2's spin, so one that favours another may bind it too weakly, by up to several tenths of an eV. In rev-vdW-DF2 at 200 °C more of the metal goes into Ru2Al3 than into RuAl. It counts as the film because the whole deposit is within 9 at.% of its composition. At 75 °C in optB88-vdW, where no growth is given, Ru starts to deposit within 200 more cycles, though perhaps not as the pure film. A functional was run so long at one temperature at most, so growth may start late at others too. At 50 °C in RPBE the cycles don't settle, but swing, and their mean is given. Such swings need the model's uniform layer, and may not be real. In rev-vdW-DF2 at 150 to 400 °C a dose converts or removes nearly all of the main solid in the one layer within reach, so with a deeper reach it might go on.", "rev-vdW-DF2": 448.0, "r²SCAN+rVV10": 498.0, "optB88-vdW": 423.0}], "agreement": {"all methods": {"on_each_member's_sign": {"agree": 2, "disagree": 0}, "on_each_pair's_order": {"agree": 1, "disagree": 0}}, "optB88-vdW against rev-vdW-DF2": {"on_each_member's_sign": {"agree": 2, "disagree": 0}, "on_each_pair's_order": {"agree": 1, "disagree": 0}, "mean_difference": -12.5, "mean_absolute_difference_as_percent_of_the_mean_size": 2.4, "mean_absolute_difference_in_changes_between_members_as_percent_of_their_mean_size": 20.0}}}, {"quantity": "the lowest temperature at which the precursor by itself goes on depositing its metal, or a carbide, nitride, oxide or phosphide of it, in K", "methods_and_checks": ["Our own mean-field simulations of thermal ALD on one face of the film, every 25 °C from 50 to 650 °C, with rate constants from plane-wave DFT: rev-vdW-DF2's structures and vibrations, and each functional's single points. Doses are 10 Pa of the precursor for 2 s and 100 Pa of each co-reactant for 10 s. optB88-vdW is close kin to rev-vdW-DF2, and RPBE has no dispersion, which can give a molecule a false barrier to landing. The model has only the film's own surface and buries free carbon only where a quantity says so, so it can miss the decomposition that ends a real window. It assumes that by-products never return, so that an uphill cycle can run, that a dose of Si or B limits itself, and that just one layer of a compound film can react in a cycle, and mixes freely. It also assumes that H and a co-reactant's own species don't crowd the precursor's, though in DFT's layers they do. Many windows rest on that, so a note gives rev-vdW-DF2's value with shared crowding where it differs. Each cycle has its own list of steps, whose choice can change a carbon-bearing precursor's growth hundreds of times, and decide whether there is any. A full layer can jam, since a step's products need their whole size in it, which can give a false lack of growth. Growth can be very sensitive to those sizes: making one residue 7% smaller cut one cycle's a hundredfold, and giving fragments that differ only in H their own sizes, in place of one, moved some onsets by over 200 K, in several functionals alike. Growth counts as the film's where it's near its composition, the precursor doesn't go on depositing with its residues, and no one foreign solid stays favoured, with over one atom a nm² of its foreign elements on the face, through all the doses (in unlimited growth, the precursor's) of the last cycle, or of most of the last ones where they swing. One usually is after some dose, so a real film may be impure. Growth doesn't count as self-limited where a longer dose of the precursor, or of a co-reactant with Al or Zn, was found to raise the deposit steeply, to several layers. All four functionals put every checked deposition from a halide, a carbonyl or RuO4 too far uphill, by about half of its enthalpy's mean size, so a lack of growth, or etching, may be false even where they agree. This model missed our pass mark against published processes (70% of each outcome right, and temperatures within 50 K, better than guessing their median and 75% in order). So did an earlier version, whose cases guided its changes. It ran at its own doses, on flat faces, and is fitted to no case, but wasn't built blind to any. Growth counted, self-limited or not, at any temperature that the paper tried, unless one foreign solid stayed favoured. The figures are rev-vdW-DF2's. Its new cases are too few for a pass. Of 6 processes that grew the metal, it grew it in 3, but all of those are just old cases with one more dose. In 6 that grew an oxide or a nitride, it grew no metal, but nothing else either. For 7 precursors, its temperatures of decomposition were a mean 219 K from the published ones (42% of the absolute temperature; +162 K with its sign), or 120 K (23%; +40 K) if their carbon can become graphite, against 85 K for guessing their median. Many of the published ones are only upper bounds, and one is disputed. On the old cases, which are no test of the changes, it grew the metal in 19 of the 24 that did (RPBE in 4, and rev-vdW-DF2 in 2 if every adsorbate crowds every other), and wrongly in 3 of the 11 that didn't. It was off by 78 K (16%; +58 K) in 18 lowest reported temperatures of growth, against 47 K for guessing, and by 267 K (50%; +255 K) in 8 of decomposition, or 126 K (24%; +37 K) with graphite, against 86 K. Temperatures outside 50 to 650 °C count as those ends, and without graphite 9 of the 15 precursors didn't decompose below 650 °C. Most of the processes that grew the metal burn the ligands of Ru, Rh or Ir, and none confirms the model's growth from a chloride, or of a silicide or an aluminide. The model also missed our pass mark on published processes for Co, Cu, Ni, Pt, W and four nitrides, with no silicide or aluminide among them. They were listed beforehand, but the model was then changed after runs on closely related cycles, and a few weren't calculated. In rev-vdW-DF2 it grew the metal in 13 of 15 that did (7 if every adsorbate crowds every other, and 4 in RPBE), though two of those were only a Cu precursor's own decomposition. The count stayed at 13 until more of nitrogen's steps were added, which made it 14, but that came after these results had been seen, so the gain is no test. It grew the metal in just 2 of 12 more that had been set aside as poorer tests. It grew a conducting nitride in 2 of 10 that did, and only from 450 °C. Of 28 that gave an oxide, another nitride or nothing, it wrongly grew the conductor in 11 (4 with that crowding), and nothing in 14. With O₂ or O₃ as the only co-reactant, all 12 processes of Co, Cu, Ni and W really gave oxides, but it gave the metal in 7. It was off by a mean 122 K (23% of the absolute temperature; +89 K with its sign) in 11 lowest reported temperatures of growth, most of all on the nitrides, against 79 K for guessing their median. In 11 temperatures of decomposition, many only bounds and none on Cu or Ni, it was off by 264 K (51%; +264 K), or 135 K (26%; +84 K) with graphite, against 66 K. Those figures count as 650 °C the 2 that didn't grow below that, and the 7 that didn't decompose (1 with graphite)."], "members": [{"member": "RuAl(100)", "note": "Any metal from the precursor by itself grows at this compound face's rates, though it would soon cover the face, so such growth may be false. RuCl3 (which is assumed to be as volatile as RuI3) leaves as fast as its vapour pressure in the model allows at 400 to 600 °C in rev-vdW-DF2; 350 to 600 °C in r²SCAN+rVV10; 425 to 650 °C in optB88-vdW. That rate is an upper bound, and the pressure can be several powers of ten off, so any etching, onset or end of growth there is unsure. Each functional takes free RuCl4 at its own lowest spin, with 0 unpaired electrons in rev-vdW-DF2, but 4 in r²SCAN+rVV10. On the face they all began from rev-vdW-DF2's spin, so one that favours another may bind it too weakly, by up to several tenths of an eV.", "rev-vdW-DF2": 548.0, "r²SCAN+rVV10": 648.0, "optB88-vdW": 548.0, "RPBE": 473.0}, {"member": "RuAl(110)", "note": "Any metal from the precursor by itself grows at this compound face's rates, though it would soon cover the face, so such growth may be false. RuCl3 (which is assumed to be as volatile as RuI3) leaves as fast as its vapour pressure in the model allows at 400 to 600 °C in rev-vdW-DF2; 350 to 600 °C in r²SCAN+rVV10; 425 to 650 °C in optB88-vdW. That rate is an upper bound, and the pressure can be several powers of ten off, so any etching, onset or end of growth there is unsure. Each functional takes free RuCl4 at its own lowest spin, with 0 unpaired electrons in rev-vdW-DF2, but 4 in r²SCAN+rVV10. On the face they all began from rev-vdW-DF2's spin, so one that favours another may bind it too weakly, by up to several tenths of an eV.", "rev-vdW-DF2": 523.0, "r²SCAN+rVV10": 598.0, "optB88-vdW": 523.0, "RPBE": 698.0}], "agreement": {"all methods but RPBE": {"on_each_member's_sign": {"agree": 2, "disagree": 0}, "on_each_pair's_order": {"agree": 0, "disagree": 0, "too_close_to_tell": 1}}, "all methods": {"on_each_member's_sign": {"agree": 2, "disagree": 0}, "on_each_pair's_order": {"agree": 0, "disagree": 1}}, "r²SCAN+rVV10 against rev-vdW-DF2": {"on_each_member's_sign": {"agree": 2, "disagree": 0}, "on_each_pair's_order": {"agree": 0, "disagree": 0, "too_close_to_tell": 1}, "mean_difference": 87.5, "mean_absolute_difference_as_percent_of_the_mean_size": 16.3, "mean_absolute_difference_in_changes_between_members_as_percent_of_their_mean_size": null}, "optB88-vdW against rev-vdW-DF2": {"on_each_member's_sign": {"agree": 2, "disagree": 0}, "on_each_pair's_order": {"agree": 0, "disagree": 0, "too_close_to_tell": 1}, "mean_difference": 0.0, "mean_absolute_difference_as_percent_of_the_mean_size": 0.0, "mean_absolute_difference_in_changes_between_members_as_percent_of_their_mean_size": null}, "RPBE against rev-vdW-DF2": {"on_each_member's_sign": {"agree": 2, "disagree": 0}, "on_each_pair's_order": {"agree": 0, "disagree": 0, "too_close_to_tell": 1}, "mean_difference": 50.0, "mean_absolute_difference_as_percent_of_the_mean_size": 23.3, "mean_absolute_difference_in_changes_between_members_as_percent_of_their_mean_size": null}}}, {"quantity": "the width of the film's window of self-limited growth up to 400 °C, in K (25 for each temperature in it)", "methods_and_checks": ["Our own mean-field simulations of thermal ALD on one face of the film, every 25 °C from 50 to 650 °C, with rate constants from plane-wave DFT: rev-vdW-DF2's structures and vibrations, and each functional's single points. Doses are 10 Pa of the precursor for 2 s and 100 Pa of each co-reactant for 10 s. optB88-vdW is close kin to rev-vdW-DF2, and RPBE has no dispersion, which can give a molecule a false barrier to landing. The model has only the film's own surface and buries free carbon only where a quantity says so, so it can miss the decomposition that ends a real window. It assumes that by-products never return, so that an uphill cycle can run, that a dose of Si or B limits itself, and that just one layer of a compound film can react in a cycle, and mixes freely. It also assumes that H and a co-reactant's own species don't crowd the precursor's, though in DFT's layers they do. Many windows rest on that, so a note gives rev-vdW-DF2's value with shared crowding where it differs. Each cycle has its own list of steps, whose choice can change a carbon-bearing precursor's growth hundreds of times, and decide whether there is any. A full layer can jam, since a step's products need their whole size in it, which can give a false lack of growth. Growth can be very sensitive to those sizes: making one residue 7% smaller cut one cycle's a hundredfold, and giving fragments that differ only in H their own sizes, in place of one, moved some onsets by over 200 K, in several functionals alike. Growth counts as the film's where it's near its composition, the precursor doesn't go on depositing with its residues, and no one foreign solid stays favoured, with over one atom a nm² of its foreign elements on the face, through all the doses (in unlimited growth, the precursor's) of the last cycle, or of most of the last ones where they swing. One usually is after some dose, so a real film may be impure. Growth doesn't count as self-limited where a longer dose of the precursor, or of a co-reactant with Al or Zn, was found to raise the deposit steeply, to several layers. All four functionals put every checked deposition from a halide, a carbonyl or RuO4 too far uphill, by about half of its enthalpy's mean size, so a lack of growth, or etching, may be false even where they agree. This model missed our pass mark against published processes (70% of each outcome right, and temperatures within 50 K, better than guessing their median and 75% in order). So did an earlier version, whose cases guided its changes. It ran at its own doses, on flat faces, and is fitted to no case, but wasn't built blind to any. Growth counted, self-limited or not, at any temperature that the paper tried, unless one foreign solid stayed favoured. The figures are rev-vdW-DF2's. Its new cases are too few for a pass. Of 6 processes that grew the metal, it grew it in 3, but all of those are just old cases with one more dose. In 6 that grew an oxide or a nitride, it grew no metal, but nothing else either. For 7 precursors, its temperatures of decomposition were a mean 219 K from the published ones (42% of the absolute temperature; +162 K with its sign), or 120 K (23%; +40 K) if their carbon can become graphite, against 85 K for guessing their median. Many of the published ones are only upper bounds, and one is disputed. On the old cases, which are no test of the changes, it grew the metal in 19 of the 24 that did (RPBE in 4, and rev-vdW-DF2 in 2 if every adsorbate crowds every other), and wrongly in 3 of the 11 that didn't. It was off by 78 K (16%; +58 K) in 18 lowest reported temperatures of growth, against 47 K for guessing, and by 267 K (50%; +255 K) in 8 of decomposition, or 126 K (24%; +37 K) with graphite, against 86 K. Temperatures outside 50 to 650 °C count as those ends, and without graphite 9 of the 15 precursors didn't decompose below 650 °C. Most of the processes that grew the metal burn the ligands of Ru, Rh or Ir, and none confirms the model's growth from a chloride, or of a silicide or an aluminide. The model also missed our pass mark on published processes for Co, Cu, Ni, Pt, W and four nitrides, with no silicide or aluminide among them. They were listed beforehand, but the model was then changed after runs on closely related cycles, and a few weren't calculated. In rev-vdW-DF2 it grew the metal in 13 of 15 that did (7 if every adsorbate crowds every other, and 4 in RPBE), though two of those were only a Cu precursor's own decomposition. The count stayed at 13 until more of nitrogen's steps were added, which made it 14, but that came after these results had been seen, so the gain is no test. It grew the metal in just 2 of 12 more that had been set aside as poorer tests. It grew a conducting nitride in 2 of 10 that did, and only from 450 °C. Of 28 that gave an oxide, another nitride or nothing, it wrongly grew the conductor in 11 (4 with that crowding), and nothing in 14. With O₂ or O₃ as the only co-reactant, all 12 processes of Co, Cu, Ni and W really gave oxides, but it gave the metal in 7. It was off by a mean 122 K (23% of the absolute temperature; +89 K with its sign) in 11 lowest reported temperatures of growth, most of all on the nitrides, against 79 K for guessing their median. In 11 temperatures of decomposition, many only bounds and none on Cu or Ni, it was off by 264 K (51%; +264 K), or 135 K (26%; +84 K) with graphite, against 66 K. Those figures count as 650 °C the 2 that didn't grow below that, and the 7 that didn't decompose (1 with graphite)."], "members": [{"member": "RuAl(100)", "note": "With shared crowding, 0 K. At 300 °C rev-vdW-DF2 favours solid C after Al(CH3)3, by 1.00 eV an atom; and C after H2, by 0.83 eV an atom. The model keeps such atoms on top, for another dose to remove, so a real film may be less pure, or that solid. Any metal from the precursor by itself grows at this compound face's rates, though it would soon cover the face, so such growth may be false. RuCl3 (which is assumed to be as volatile as RuI3) leaves as fast as its vapour pressure in the model allows at 400 to 600 °C in rev-vdW-DF2; 350 to 600 °C in r²SCAN+rVV10; 425 to 650 °C in optB88-vdW. That rate is an upper bound, and the pressure can be several powers of ten off, so any etching, onset or end of growth there is unsure. Each functional takes free RuCl4 at its own lowest spin, with 0 unpaired electrons in rev-vdW-DF2, but 4 in r²SCAN+rVV10. On the face they all began from rev-vdW-DF2's spin, so one that favours another may bind it too weakly, by up to several tenths of an eV. In rev-vdW-DF2 at 325 to 400 °C a dose converts or removes nearly all of the main solid in the one layer within reach, so with a deeper reach it might go on.", "r²SCAN+rVV10": 0.0, "optB88-vdW": 0.0, "RPBE": 0.0}, {"member": "RuAl(110)", "note": "With shared crowding, 0 K. At 200 °C rev-vdW-DF2 favours solid C after Al(CH3)3, by 1.46 eV an atom; and C after H2, by 0.05 eV an atom. The model keeps such atoms on top, for another dose to remove, so a real film may be less pure, or that solid. Any metal from the precursor by itself grows at this compound face's rates, though it would soon cover the face, so such growth may be false. No calculated solid limits how fast AlHCl2 can leave, so that volatility is assumed. RuCl3 (which is assumed to be as volatile as RuI3) leaves as fast as its vapour pressure in the model allows at 400 to 600 °C in rev-vdW-DF2; 350 to 600 °C in r²SCAN+rVV10; 425 to 650 °C in optB88-vdW. That rate is an upper bound, and the pressure can be several powers of ten off, so any etching, onset or end of growth there is unsure. Each functional takes free RuCl4 at its own lowest spin, with 0 unpaired electrons in rev-vdW-DF2, but 4 in r²SCAN+rVV10. On the face they all began from rev-vdW-DF2's spin, so one that favours another may bind it too weakly, by up to several tenths of an eV. In rev-vdW-DF2 at 200 °C more of the metal goes into Ru2Al3 than into RuAl. It counts as the film because the whole deposit is within 9 at.% of its composition. At 75 °C in optB88-vdW, where no growth is given, Ru starts to deposit within 200 more cycles, though perhaps not as the pure film. A functional was run so long at one temperature at most, so growth may start late at others too. At 50 °C in RPBE the cycles don't settle, but swing, and their mean is given. Such swings need the model's uniform layer, and may not be real. In rev-vdW-DF2 at 150 to 400 °C a dose converts or removes nearly all of the main solid in the one layer within reach, so with a deeper reach it might go on.", "rev-vdW-DF2": 50.0, "optB88-vdW": 75.0, "RPBE": 0.0}]}]}